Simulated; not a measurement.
{"material": "amorphous Ge₃₂Ga₁₀Se₃₇.₇Te₂₀.₃", "family": "chalcogenide glasses", "design": {"Ge": 32, "As": 0, "Sb": 0, "Si": 0, "Ga": 10, "chalcogens": {"Se": 65, "Te": 35}}, "nominal_atomic_percent": {"Ge": 32, "Ga": 10, "Se": 37.7, "Te": 20.3}, "method": "One small cell of this glass, which a learned potential quenched from the melt. r²SCAN-D3 in the DFT code relaxed the atoms without spin, in a cell whose volume the potential had set, and HSE06 was run on the result. A gap lies between a cell's highest filled and lowest empty levels at Γ. The gap without tail states leaves about four orbitals per hundred atoms out of each band. The formation energy is from the elements' crystals, with no correction. The quench is many orders of magnitude faster than any real melt's, and the glass has no hydrogen or pores, so a deposited film may be denser or lighter. This composition may crystallise or unmix when it is really melted. In tests r²SCAN-D3 lowered the potential's resting cells by 20 to 75 meV/atom, so the potential's structures are approximate.", "check_against_measurements": "None of these values has been checked against measurements.", "atoms_in_the_cell": {"Ga": 8, "Ge": 26, "Se": 30, "Te": 16}, "shows_crystalline_order": false, "formation_energy_ev_per_atom": -0.185, "r2scan_gap_ev": 0.253, "r2scan_gap_without_tail_states_ev": 1.24, "hse06_gap_ev": 0.415, "hse06_gap_without_tail_states_ev": 1.607, "relaxation": {"converged": true, "steps": 15, "energy_change_ev": -1.818, "largest_force_left_ev_per_angstrom": 0.04}, "structure_from_the_learned_potential": {"cubic_cell_side_angstrom": 13.297, "positions_angstrom": {"Ga": [[0.273, 10.44, 2.082], [0.606, 10.179, 8.34], [9.429, 10.28, 1.757], [3.977, 6.252, 5.782], [10.158, 3.095, 1.77], [10.547, 8.058, 4.136], [2.096, 8.928, 12.493], [3.645, 11.385, 10.049]], "Ge": [[11.209, 8.134, 10.206], [6.996, 2.376, 0.291], [4.245, 8.944, 3.168], [9.242, 3.82, 6.351], [11.665, 2.659, 8.317], [13.202, 3.377, 13.189], [11.189, 10.4, 4.628], [6.352, 3.614, 9.726], [8.14, 10.181, 10.972], [10.93, 8.61, 7.726], [4.559, 11.658, 6.447], [4.702, 7.468, 10.564], [12.306, 5.779, 13.069], [10.325, 3.397, 10.637], [12.02, 4.289, 4.411], [8.095, 0.381, 7.844], [6.707, 8.544, 4.133], [7.95, 9.984, 5.944], [1.426, 0.405, 8.413], [11.988, 11.45, 12.857], [9.799, 12.9, 12.357], [3.609, 3.591, 3.505], [3.575, 5.247, 12.824], [4.43, 0.62, 2.561], [4.621, 1.259, 8.883], [6.498, 6.695, 7.575]], "Se": [[12.479, 2.464, 2.019], [2.666, 4.286, 5.536], [10.277, 10.845, 6.892], [8.794, 1.157, 1.527], [11.57, 9.423, 0.946], [6.46, 2.309, 7.459], [9.977, 11.959, 3.326], [3.27, 0.557, 6.807], [8.022, 11.246, 0.06], [8.572, 8.102, 2.563], [9.556, 7.326, 6.215], [9.587, 4.395, 3.796], [13.15, 8.297, 7.055], [2.137, 13.152, 10.6], [0.189, 10.868, 4.4], [0.504, 12.4, 0.778], [9.321, 8.106, 11.62], [9.863, 11.689, 10.148], [5.765, 5.659, 11.998], [13.033, 12.303, 7.664], [5.717, 12.408, 9.323], [2.98, 9.866, 8.342], [6.405, 6.234, 5.123], [4.33, 5.96, 8.239], [11.513, 4.779, 6.998], [0.795, 2.662, 8.221], [2.322, 1.751, 2.724], [2.324, 6.742, 11.361], [1.8, 8.665, 1.56], [3.036, 8.332, 5.182]], "Te": [[5.91, 2.411, 3.772], [4.416, 10.102, 12.205], [12.329, 5.751, 10.366], [5.17, 0.348, 0.108], [8.016, 1.789, 11.02], [10.346, 1.284, 6.384], [9.751, 4.882, 13.178], [13.271, 9.816, 10.994], [12.071, 1.563, 11.594], [2.428, 2.968, 12.456], [3.655, 5.769, 2.054], [7.059, 12.519, 5.524], [12.541, 6.669, 3.278], [6.703, 9.235, 8.153], [3.74, 11.607, 3.755], [8.303, 5.357, 8.92]]}}, "structure_relaxed_by_dft": {"cubic_cell_side_angstrom": 13.297, "positions_angstrom": {"Ga": [[0.17, 10.706, 2.079], [0.696, 10.065, 8.399], [9.317, 10.227, 1.747], [4.089, 6.458, 5.835], [10.19, 2.921, 1.558], [10.651, 7.959, 4.1], [1.886, 8.983, 12.641], [3.552, 11.366, 10.304]], "Ge": [[11.06, 8.006, 10.157], [7.084, 2.335, 0.136], [4.219, 9.036, 2.914], [9.271, 3.892, 6.237], [11.731, 2.612, 8.172], [0.066, 3.781, 13.174], [11.201, 10.34, 4.499], [6.465, 3.6, 9.643], [7.741, 9.822, 11.079], [10.99, 8.458, 7.634], [4.697, 11.401, 6.997], [4.698, 7.747, 10.802], [12.301, 6.134, 13.098], [10.318, 3.747, 10.849], [11.732, 4.378, 3.906], [8.112, 0.435, 8.046], [6.788, 8.66, 4.083], [7.999, 10.026, 5.973], [1.434, 0.234, 8.374], [11.832, 11.606, 12.763], [9.44, 12.608, 12.096], [3.731, 3.554, 3.502], [3.637, 5.388, 13.03], [4.531, 0.552, 2.351], [4.537, 1.274, 8.938], [6.762, 6.63, 7.617]], "Se": [[12.524, 2.698, 2.261], [2.992, 4.323, 5.594], [10.306, 10.691, 6.781], [8.862, 1.006, 1.236], [11.502, 9.609, 0.877], [6.448, 2.269, 7.514], [9.707, 11.839, 3.427], [3.34, 0.353, 6.883], [7.85, 11.172, 0.121], [8.678, 7.989, 2.568], [9.681, 7.124, 6.164], [9.386, 4.203, 3.556], [13.242, 8.203, 7.097], [1.972, 13.128, 10.636], [0.079, 11.205, 4.386], [0.428, 12.533, 0.559], [9.271, 7.935, 11.635], [9.423, 11.293, 10.013], [5.775, 5.949, 12.252], [12.988, 12.117, 7.758], [5.599, 12.285, 9.384], [2.975, 9.628, 8.755], [6.505, 6.374, 5.124], [4.537, 6.077, 8.275], [11.799, 4.451, 6.463], [0.838, 2.434, 7.898], [2.469, 1.668, 2.862], [2.366, 6.853, 11.525], [1.554, 8.769, 1.692], [3.225, 8.569, 5.143]], "Te": [[6.072, 2.39, 3.465], [4.132, 10.264, 12.575], [12.389, 5.764, 10.267], [5.208, 0.427, 13.154], [8.155, 1.788, 10.962], [10.19, 1.191, 6.431], [9.813, 4.967, 13.277], [13.034, 9.809, 10.985], [12.154, 1.974, 11.735], [2.486, 3.14, 12.414], [3.305, 5.835, 2.261], [7.026, 12.494, 5.823], [12.697, 6.629, 3.173], [6.924, 9.177, 8.198], [3.91, 11.697, 3.69], [8.593, 5.177, 8.963]]}}, "run_times": ["a learned potential's quench at 0.5 K/ps in LAMMPS, 4 melts to a run, 4 runs (399 to 400 atoms): 7,864 to 8,768 s each on 4 vCPUs (AMD EPYC).", "a learned potential's quench of 6 small cells in LAMMPS (79 atoms): 246 s on 4 vCPUs (AMD EPYC).", "r²SCAN-D3 relaxation, 6 runs (79 to 82 atoms): 120 to 366 s each on 16 vCPUs (AMD EPYC, Intel Xeon).", "r²SCAN-D3 single point, 6 runs (79 to 82 atoms): 9 to 21 s each on 16 vCPUs (AMD EPYC, Intel Xeon).", "HSE06 single point, 6 runs (79 to 82 atoms): 29 to 47 s each on 16 vCPUs (AMD EPYC, Intel Xeon)."]}